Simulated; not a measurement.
{"formula": "RaCuP2O7", "space_group": "P-1", "property": "effective masses", "method": {"name": "r²SCAN without spin–orbit coupling or phonons, as the bare bands' conductivity masses, averaged over each edge's carriers at 300 K", "program": "The DFT code and BoltzTraP2 26.3.1"}, "notes": ["A carrier's mass is the harmonic mean over directions.", "The distance to the next band is the least at one k-point, among the states within 0.1 eV of the edge.", "The moments are held in their order, which a real crystal may have lost at 300 K. Another order, even of nearly the same energy, can halve or double a heavy mass.", "Values are capped at 50 mₑ. A heavier mass is only rough, and the interpolation's noise can make it far too light.", "The remaining notes are on the crystal's structure and ground state.", "Nearly all the compounds of Ra from which the hull is built are copies of like elements' compounds, so a missing competing phase is likelier than usual.", "r²SCAN can choose the wrong magnetic order, or give one to a crystal that really has none."], "caution": "Some of these results are doubtful; see the notes after them.", "structure": {"cell": {"a": 5.241, "b": 7.559, "c": 7.766, "alpha": 102.94, "beta": 90.94, "gamma": 95.65}, "sites": [["Ra", "2i", 0.1997, 0.2755, 0.4257], ["Cu", "2i", 0.1824, 0.1418, 0.9024], ["P", "2i", 0.2897, 0.6956, 0.9038], ["P", "2i", 0.3051, 0.7643, 0.2751], ["O", "2i", 0.0807, 0.8833, 0.2888], ["O", "2i", 0.0911, 0.8364, 0.9201], ["O", "2i", 0.227, 0.5381, 0.7501], ["O", "2i", 0.2711, 0.6232, 0.0851], ["O", "2i", 0.2927, 0.6548, 0.4154], ["O", "2i", 0.4358, 0.1211, 0.718], ["O", "2i", 0.4367, 0.2121, 0.0953]], "relaxed_in": "r²SCAN", "starting_structure": "a guess, made by putting other elements into another crystal's structure, with its cell estimated from like compounds, by learned potentials and a fit to DFT's volumes"}, "values": {"electron_mass_mₑ": 25, "electron_masses_by_direction_mₑ": {"along a": 9.1, "at 6° from c": "over 50", "at 6° from the normal to the ac plane": "over 50"}, "electron_density_of_states_mass_mₑ": 16, "effective_density_of_conduction_states_at_300_K_per_cm3": 1.6e+21, "distance_to_the_next_conduction_band_of_its_spin_eV": 0.0, "hole_mass_mₑ": "over 50", "hole_masses_by_direction_mₑ": {"at 4° from the normal to the bc plane": "over 50", "at 3° from b": "over 50", "at 4° from the normal to the ab plane": "over 50"}, "hole_density_of_states_mass_mₑ": 20, "effective_density_of_valence_states_at_300_K_per_cm3": 2.3e+21, "distance_to_the_next_valence_band_of_its_spin_eV": 0.04}, "ground_state": {"method": "r²SCAN", "program": "dft", "energy_above_hull_meV_per_atom": 0, "magnetic_order": "antiferromagnetic"}, "notes_on_the_results": {"notes": ["Electrons: 9.13 mₑ along a, 140 at 6° from c and 580 at 6° from the normal to the ac plane, with a harmonic mean of 25.3. Their density-of-states mass, with all bands and valleys, is 15.7 mₑ. At the edge's own wavevector, the next band of its spin lies 0.04 eV higher. Among the states within 0.1 eV of the edge, that vertical distance falls to zero.", "Holes: 53 mₑ at 4° from the normal to the bc plane, 230 at 3° from b and 960 at 4° from the normal to the ab plane, with a harmonic mean of 120. Their density-of-states mass, with all bands and valleys, is 20.3 mₑ. At the edge's own wavevector, the next band of its spin lies 0.06 eV lower. Among the states within 0.1 eV of the edge, that vertical distance falls to about 0.04 eV.", "The gap of these bands, 1.85 eV, is well under HSE06's, 4.33, but HSE06 can overstate the gaps of such compounds, so either may be the nearer.", "The magnetic cell is twice as large as the crystal's primitive cell. That folds the bands, so the next band can be the same one, brought from another wavevector.", "The remaining notes are on the crystal's structure and ground state.", "Without a U, the gap in r²SCAN of a compound with moments on an open d shell can be several times too narrow."], "on_the_method": {"known_error": "We have no test on magnets or on bands as narrow as its electrons' and holes', whose masses depend strongly on the functional, and whose real carriers often hop as small polarons."}}, "run_times": {"this_property": ["r²SCAN single point with band energies, 7 runs (44 atoms, 72 k-points, spin-polarised): from 2.5 min (bands at 1 k-point) to 13 min (bands at 160 k-points) on 16 vCPUs (Intel Xeon), summing to 54 min.", "BoltzTraP2, band interpolation and Boltzmann transport (44 atoms, 16 bands, 152 irreducible k-points): 5 s on 4 vCPUs (AMD EPYC).", "Together these used 14 vCPU-hours."]}}